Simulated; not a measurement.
{"formula": "EuAu2AlSi", "space_group": "P4/nmm", "property": "magnetic ground state among collinear orders", "method": {"name": "r²SCAN", "program": "dft", "known_error": "On compounds whose moments are Eu's in our tests, it told rightly whether a magnet has a net moment or is an antiferromagnet in 40 of 65, gave a net moment to 25 of the 51 antiferromagnets, and gave moments to all 6 that have no magnetic order. Its competing phases and elements may have used any of our builds. Put on one zero, their energies agreed within 0.13 meV per atom in nine of ten, but about one magnetic run in fifty ended in another state."}, "notes": ["The moments are spins alone, and a site's is that within a sphere whose radius is about 0.4 of its atom's shortest bond.", "The values with spin–orbit coupling rest on a further run, with no atom moved and the spins started along c. All the others leave it out.", "r²SCAN puts Eu's filled 4f levels too high, which narrows the gap of a compound of divalent Eu or closes it, and its volume can be 5% too small.", "r²SCAN can choose the wrong magnetic order in a metal."], "caution": "Some of these results are doubtful; see the notes after them.", "values": {"magnetic_order": "antiferromagnetic", "kind_of_order_is_decided_in_this_method": true, "net_moment_μB_per_formula_unit": 0.0, "site_moments_μB": {"Eu": [6.76, -6.76]}, "with_spin_orbit": {"sizes_of_spin_moments_μB": {"Eu": 6.72}}, "without_it_on_the_same_k_points": {"sizes_of_spin_moments_μB": {"Eu": 6.77}}, "list_of_orders": [{"order": "the ground state's order (spins opposed in all of the Eu–Eu pairs at 4.34 Å, half at 5.91 Å and half at 6.25 Å)", "energy_meV_per_magnetic_atom": -19.4}, {"order": "spins opposed in half of the Eu–Eu pairs at 4.34 Å, half at 5.91 Å and half at 6.25 Å", "energy_meV_per_magnetic_atom": -13.4}, {"order": "spins opposed in none of the Eu–Eu pairs at 4.34 Å, all at 5.91 Å and all at 6.25 Å", "energy_meV_per_magnetic_atom": -6.9}, {"order": "spins opposed in none of the Eu–Eu pairs at 4.34 Å, all at 5.91 Å and none at 6.25 Å", "energy_meV_per_magnetic_atom": -4.9}, {"order": "parallel spins", "energy_meV_per_magnetic_atom": 0}]}, "structure": {"origin_choice": 2, "cell": {"a": 4.344, "c": 10.501}, "sites": [["Eu", "2c", 0.25, 0.25, 0.2406], ["Au", "2a", 0.75, 0.25, 0], ["Au", "2c", 0.25, 0.25, 0.6346], ["Al", "2b", 0.75, 0.25, 0.5], ["Si", "2c", 0.25, 0.25, 0.8671]], "relaxed_in": "r²SCAN", "starting_structure": "a guess, made by putting other elements into another crystal's structure, and relaxing or resizing it with learned potentials"}, "ground_state": {"method": "r²SCAN", "program": "dft", "energy_above_hull_meV_per_atom": 0}, "notes_on_the_results": {"notes": ["By their coarse meshes of k-points, the list's energies can be several meV off.", "Spins are opposed in all of the Eu–Eu pairs at 4.34 Å and in half at 5.91 Å. The spins form alternating (110) layers, 3.1 Å apart.", "This is the lowest state found from six collinear starts. The list's distances and energies, per Eu, are from rougher runs with fewer k-points, on the structure relaxed from parallel spins. With the full k-points, and relaxed only where that promised a gain, this state lies 19.5 meV per Eu below parallel spins. Relaxing this order promised next to no gain, so its structure is the one to which the parallel start relaxed. The list leaves out further states, from −1.4 up.", "Spin–orbit coupling takes the ground state's density of states at the Fermi level from 0.50 to 0.67 per eV per atom. So large a change may come from a sharp peak, and is then unreliable."]}}